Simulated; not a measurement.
{"formula": "Sr3In2O5F2", "space_group": "I4/mmm", "property": "orbital make-up of the electronic states", "method": {"name": "r²SCAN, with Löwdin's projections of the states", "program": "our DFT code", "known_error": "In our tests on 61 crystals, our DFT code and VASP agreed within 0.05 eV on a centre and 1 point on a share nine times in ten, but another choice of orbitals often changes a share by 10 to 60% of itself, and typically moves a centre by 0.1 eV, or by 0.3 for an early metal's d and 0.7 for a metal's p."}, "notes": ["Our DFT code projects the states on free atoms' orbitals, made orthogonal by Löwdin's method, and our own script averages over energy, so counts and shares are approximate.", "A shell's centre is the mean energy of the middle 80% of its filled states, over all its element's atoms, and its marks are the means around their 10% and 90% points. Its count includes its share of the bonds, so a formally empty shell has one too.", "What a shell has below the lowest energy that is counted, as in the 2s bands of N, O and F, is left out, so its count can be short.", "Energies are from the valence-band top, and states are counted down to −12 eV, or −17 for In 5s. A shell may have gaps between its marks, so its centre is a mean and needn't be a level. Weight in a distant band can pull a mark far out, and the centre too.", "The shares of the highest filled and the lowest empty state are means over any states that are degenerate with them. Those within 0.3 eV can differ, since a flatter band nearby can outweigh that state.", "The empty d shell of Sr is projected on for the shares, and not for the counts.", "The d shell of Sr is wide enough to take in part of the neighbours' states, so its weight in the filled states can be too high.", "These states are calculated without spin–orbit coupling, which would split In 5p.", "The remaining notes are on the crystal's structure and ground state.", "The gap of an oxide of Zn, Cd, In or tetravalent Sn in r²SCAN is often half the real one."], "caution": "Some of these results are doubtful; see the notes after them.", "structure": {"cell": {"a": 4.146, "c": 21.569}, "sites": [["Sr", "2a", 0, 0, 0], ["Sr", "4e", 0, 0, 0.1762], ["In", "4e", 0, 0, 0.4036], ["O", "2b", 0, 0, 0.5], ["O", "8g", 0, 0.5, 0.1089], ["F", "4e", 0, 0, 0.2893]], "relaxed_in": "r²SCAN", "starting_structure": "a guess, made by putting other elements into a known structure and scaling its cell"}, "values": {"filled_shells": {"In 5s": {"electrons_per_atom": 0.5, "centre_eV": -5.52, "lower_mark_eV": -8.0, "upper_mark_eV": -3.4}, "In 5p": {"electrons_per_atom": 0.7, "centre_eV": -3.42, "lower_mark_eV": -5.0, "upper_mark_eV": -1.8}, "O 2p": {"electrons_per_atom": 5.1, "centre_eV": -1.99, "lower_mark_eV": -4.2, "upper_mark_eV": -1.0}, "F 2p": {"electrons_per_atom": 5.7, "centre_eV": -4.37, "lower_mark_eV": -5.0, "upper_mark_eV": -3.6}}, "shares_within_0.3_eV_of_the_valence_band_top_percent": {"O 2p": 91, "In 5p": 1, "the rest": 9}, "shares_within_0.3_eV_of_the_conduction_band_bottom_percent": {"In 5s": 28, "O 2p": 3, "Sr 4d": 2, "F 2p": 2, "In 5p": 1, "the rest": 65}, "shares_of_the_highest_filled_state_percent": {"O 2p": 92, "the rest": 8}, "shares_of_the_lowest_empty_state_percent": {"In 5s": 27, "F 2p": 2, "Sr 4d": 1, "O 2p": 1, "the rest": 69}}, "ground_state": {"method": "r²SCAN", "program": "our DFT code", "energy_above_hull_meV_per_atom": 108, "magnetic_order": "none"}, "notes_on_the_results": {"notes": ["The rest of the states lies in shells that aren't named, such as most elements' outer s, or in no orbital, as between the atoms. At the conduction-band bottom it is so large that the named shells are a poor description. Most metals' empty p shells aren't projected on, so their neighbours' counts and shares take in part of that weight."]}, "run_times": {"this_property": ["Our DFT code, r²SCAN single point with density of states, 2 runs (12 atoms, 6×6×6 k-mesh, 14×14×14 k-mesh for the density of states): 17 to 21 s each on 16 vCPUs (AMD EPYC).", "Of these, the runs added for the analysis of the shells (methods run: r²SCAN) used 5.6 vCPU-minutes.", "Of these, the runs added for the analysis of the band edges (methods run: r²SCAN) used 4.5 vCPU-minutes.", "A calculation may also rest on runs that weren't added for it."]}}